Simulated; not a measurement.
{"formula": "Mg15ZnO16", "space_group": "P4/mmm", "property": "phonon spectrum", "method": {"name": "harmonic phonons by finite displacements in r²SCAN", "program": "The DFT code for the forces and phonopy 4.13 for the interpolation, with our own scripts for the force constants and sums", "known_error": "In our tests of r²SCAN on insulators without moments, the highest optical frequency at Γ, without any longitudinal shift, was typically 1.3% from the measured one (91 crystals) and the entropy at 298 K 1.2% (62), with nine in ten within about 6 and 4%, but one soft polar mode was 30% too low."}, "notes": ["The force constants are from frozen waves at 6 distinct wavevectors, on a superlattice that is at least 11 Å across.", "The LO–TO splitting is from Born charges and ε∞ found by perturbation theory with r²SCAN.", "The optical frequencies at Γ are without the shift of the longitudinal modes.", "The sums over the modes are given whether or not the crystal survives to each temperature, and leave out anharmonicity and thermal expansion.", "But for a few atoms, the crystal's cell is nearly 16 copies of a smaller one.", "The smaller cell's bands and phonon branches are folded into this one's zone, so a gap may be direct, or a state or mode lie at Γ, only by that folding.", "An instability between the calculated wavevectors could be missed, as could a weak one to a uniform strain.", "The Debye temperature is that of a Debye spectrum with the same mean frequency, and can lie far from the usual one, which rests on the sound waves.", "The dispersion's lines are in the reciprocal axes of the conventional cell, and run from Γ up to the wave that doubles the primitive cell. A point with * is interpolated, which is least sure for the lowest branches, and can make a real mode imaginary. At ζ = 0 the longitudinal modes have their shift for that direction. Only the lowest and the highest modes are listed, and … stands for the rest.", "The remaining notes are on the crystal's structure and ground state.", "The gap in r²SCAN is typically 20 to 30% too narrow, by our tests."], "values": {"has_imaginary_modes": false, "highest_frequency_cm-1": 711, "optical_frequencies_at_gamma_cm-1": [165, 165, 180, 218, 218, 233, 233, 263, 266, 269, 269, 274, 274, 274, 277, 277, 285, 288, 288, 291, 292, 292, 306, 321, 321, 323, 325, 326, 333, 342, 352, 352, 354, 354, 362, 362, 362, 363, 363, 363, 372, 373, 373, 373, 378, 378, 392, 392, 394, 405, 405, 414, 415, 419, 419, 419, 420, 420, 423, 423, 441, 446, 446, 446, 447, 447, 447, 447, 457, 457, 459, 460, 500, 500, 502, 502, 533, 533, 533, 550, 554, 554, 554, 575, 576, 576, 585, 588, 588, 592, 598, 619, 630], "highest_longitudinal_frequency_at_gamma_cm-1": 711, "frequencies_at_zone_boundary_cm-1": {"Z": [113, 113, 122, 122, 155, 177, 187, 187, 205, 268, 269, 271, 271, 271, 271, 275, 275, 275, 275, 283, 283, 288, 288, 290, 290, 292, 306, 314, 314, 315, 316, 321, 326, 326, 345, 365, 365, 367, 368, 368, 369, 371, 392, 392, 393, 402, 402, 402, 403, 403, 403, 406, 406, 406, 406, 406, 409, 411, 413, 413, 436, 436, 439, 439, 444, 447, 448, 450, 461, 461, 463, 463, 470, 471, 471, 482, 482, 485, 486, 490, 536, 536, 541, 541, 559, 571, 588, 588, 593, 596, 596, 596, 599, 605, 679, 693], "X": [131, 144, 149, 174, 176, 187, 208, 240, 241, 243, 251, 256, 258, 259, 266, 268, 272, 288, 291, 291, 292, 294, 294, 296, 303, 306, 307, 310, 311, 329, 330, 330, 364, 371, 379, 380, 384, 389, 389, 389, 390, 390, 392, 392, 394, 394, 395, 396, 396, 398, 401, 406, 408, 409, 412, 414, 414, 415, 416, 417, 418, 420, 423, 428, 429, 430, 436, 438, 438, 438, 451, 452, 453, 454, 466, 481, 486, 488, 493, 494, 523, 526, 547, 548, 551, 554, 555, 560, 564, 564, 621, 625, 629, 634, 675, 687], "R": [143, 150, 160, 177, 178, 182, 183, 184, 211, 220, 226, 274, 278, 279, 281, 281, 282, 283, 284, 285, 293, 308, 325, 325, 327, 328, 328, 328, 329, 330, 331, 331, 331, 331, 332, 337, 365, 379, 384, 386, 386, 387, 387, 388, 402, 406, 408, 408, 409, 409, 409, 410, 410, 411, 411, 411, 412, 417, 427, 437, 438, 438, 438, 438, 438, 438, 438, 439, 443, 447, 447, 451, 451, 451, 451, 452, 453, 454, 454, 459, 550, 553, 556, 559, 560, 560, 563, 563, 563, 564, 564, 570, 667, 675, 680, 683], "M": [156, 166, 166, 215, 218, 218, 219, 222, 237, 237, 243, 261, 264, 265, 266, 266, 283, 283, 318, 321, 321, 322, 325, 325, 325, 325, 326, 326, 330, 338, 341, 341, 346, 361, 369, 369, 369, 371, 372, 372, 373, 373, 375, 377, 378, 378, 378, 379, 402, 408, 408, 410, 413, 414, 414, 418, 419, 419, 419, 420, 420, 420, 421, 422, 443, 443, 445, 450, 455, 457, 457, 459, 459, 460, 460, 461, 498, 500, 501, 501, 502, 502, 503, 504, 580, 584, 584, 592, 592, 594, 597, 597, 620, 620, 629, 630], "A": [158, 169, 169, 226, 229, 229, 229, 230, 237, 237, 250, 258, 258, 260, 261, 261, 274, 284, 284, 299, 300, 304, 304, 306, 330, 330, 344, 352, 358, 358, 359, 361, 363, 363, 364, 364, 366, 366, 366, 366, 377, 388, 390, 390, 390, 391, 394, 394, 397, 403, 404, 404, 406, 408, 408, 408, 409, 416, 416, 423, 423, 424, 424, 426, 427, 430, 430, 430, 430, 431, 432, 432, 485, 487, 487, 490, 490, 490, 491, 491, 522, 529, 529, 531, 531, 533, 535, 539, 614, 614, 624, 629, 629, 631, 631, 633]}, "dispersion_cm-1": {"(ζ, 0, 0)": {"ζ = 0": [0, 0, 0, 165, 167, 180, 218, 218, 233, 234, 263, 266, 269, 269, 274, 274, 274, 277, 277, 285, "…", 592, 598, 619, 630, 710], "ζ = 1/4*": [72, 87, 130, 164, 178, 179, 216, 225, 238, 242, 245, 261, 264, 269, 271, "…", 608, 624, 633, 643, 703], "ζ = 1/2": [131, 144, 149, 174, 176, 187, 208, 240, 241, 243, 251, 256, 258, 259, 266, "…", 625, 629, 634, 675, 687]}, "(ζ, ζ, 0)": {"ζ = 0": [0, 0, 0, 165, 167, 180, 218, 218, 233, 234, 263, 266, 269, 269, 274, 274, 274, 277, 277, 285, "…", 592, 598, 619, 630, 710], "ζ = 1/4*": [117, 118, 157, 177, 178, 188, 228, 233, 233, 253, 256, 261, 262, 263, 269, "…", 622, 623, 628, 630, 686], "ζ = 1/2": [156, 166, 166, 215, 218, 218, 219, 222, 237, 237, 243, 261, 264, 265, 266, 266, 283, 283, 318, 321, 321, "…", 594, 597, 597, 620, 620, 629, 631]}, "(0, 0, ζ)": {"ζ = 0": [0, 0, 0, 165, 165, 182, 218, 218, 233, 233, 263, 266, 269, 269, 274, 274, 274, 277, 277, 285, 289, 289, 291, "…", 592, 598, 618, 630, 711], "ζ = 1/4*": [62, 62, 87, 156, 156, 183, 196, 196, 255, 255, 259, 265, 268, 270, 270, 273, 275, 275, 276, 280, 286, 286, "…", 594, 596, 601, 657, 705], "ζ = 1/2": [113, 113, 122, 122, 155, 177, 187, 187, 205, 268, 269, 271, 271, 271, 271, 275, 275, 275, 275, 283, 283, 288, 288, "…", 596, 596, 599, 605, 679, 693]}}, "density_of_states": {"bin_width_cm-1": 40, "percent_of_modes": [0, 0, 1, 2, 3, 3, 8, 12, 6, 15, 20, 9, 4, 6, 5, 3, 2, 1]}, "mean_frequency_cm-1": 393, "mean_frequency_by_element_cm-1": {"Mg": 351, "Zn": 185, "O": 446}, "debye_temperature_of_the_mean_frequency_K": 754, "widest_gap_cm-1": 0, "zero_point_energy_meV_per_atom": 73.1, "vibrational_free_energy_meV_per_atom": {"50 K": 73, "100 K": 73, "200 K": 68, "298 K": 57, "600 K": -11, "1000 K": -158}, "vibrational_entropy_J_per_K_mol_atoms": {"50 K": 0.2, "100 K": 1.5, "200 K": 7.5, "298 K": 14.0, "600 K": 28.8, "1000 K": 40.9}, "isochoric_heat_capacity_J_per_K_mol_atoms": {"50 K": 0.6, "100 K": 4.3, "200 K": 13.5, "298 K": 18.5, "600 K": 23.0, "1000 K": 24.2}, "isochoric_specific_heat_at_298_K_J_per_g_K": 0.862, "mean_on_site_force_constant_N_per_m": {"Mg": 192, "Zn": 154, "O": 198}, "rms_displacement_along_one_axis_at_298_K_Å": {"Mg": 0.063, "Zn": 0.066, "O": 0.063}, "rms_displacement_along_one_axis_at_0_K_Å": {"Mg": 0.047, "Zn": 0.039, "O": 0.051}, "rms_displacement_by_axis_at_298_K_Å": {"Mg": {"c": 0.063, "perpendicular to c": 0.063}, "Zn": {"c": 0.067, "perpendicular to c": 0.066}, "O": {"c": 0.063, "perpendicular to c": 0.063}}}, "structure": {"cell": {"a": 5.952, "c": 8.418}, "sites": [["Mg", "1a", 0, 0, 0], ["Mg", "1b", 0, 0, 0.5], ["Mg", "1c", 0.5, 0.5, 0], ["Mg", "2e", 0, 0.5, 0.5], ["Mg", "2f", 0, 0.5, 0], ["Mg", "8r", 0.25, 0.25, 0.2501], ["Zn", "1d", 0.5, 0.5, 0.5], ["O", "2g", 0, 0, 0.2497], ["O", "2h", 0.5, 0.5, 0.2471], ["O", "4i", 0, 0.5, 0.2504], ["O", "4j", 0.2499, 0.2499, 0], ["O", "4k", 0.2473, 0.2473, 0.5]], "relaxed_in": "r²SCAN", "starting_structure": "a guess, made by putting other elements into another crystal's structure, and relaxing or resizing it with learned potentials"}, "ground_state": {"method": "r²SCAN", "program": "dft", "energy_above_hull_meV_per_atom": 6, "magnetic_order": "none"}, "notes_on_the_results": {"notes": ["The zone's boundary is listed only where a wave doubles the cell. The softest mode there has 38% of its kinetic energy on Mg, 37% on Zn and 25% on O, and moves the atoms mostly perpendicular to c. Zn moves furthest.", "The spectrum has no gap wider than 6 cm⁻¹."]}, "run_times": {"this_property": ["r²SCAN single point (32 atoms, 32 k-points): 12 s on 4 vCPUs (AMD EPYC).", "r²SCAN single point, 81 runs: from 6 s (32 atoms, 32 k-points) to 37 s (64 atoms, 16 k-points) on 16 vCPUs (AMD EPYC), summing to 24 min.", "r²SCAN DFPT permittivity and Born charges with their ground state (32 atoms, 36 k-points, further k-points of its own for the field's response): 14 s on 16 vCPUs (AMD EPYC).", "phonopy, phonon spectrum and thermal properties from given force constants (32 atoms): 5 s on 4 vCPUs (AMD EPYC).", "phonopy, phonon density of states from given force constants (32 atoms): 3 s on 4 vCPUs (AMD EPYC).", "phonopy, phonon dispersion from given force constants (32 atoms): 3 s on 4 vCPUs (AMD EPYC).", "Together these used 6.4 vCPU-hours."]}}